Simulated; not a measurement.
{"formula": "Fr2BaZn3F12", "space_group": "R-3m", "property": "plasma frequency and Fermi velocity", "method": {"name": "r²SCAN", "program": "The DFT code and BoltzTraP2 26.3.1", "known_error": "In our tests on 28 metals, its plasma frequencies missed the measured ones by 13% in the median and were mostly too high, most of all in the magnets Fe and FeSn, at 1.7 and 2.6 times the measured."}, "notes": ["BoltzTraP2 interpolated the bands from 1469 irreducible k-points. The sums over the Fermi surface are at 300 K, without spin–orbit coupling. The plasma frequency is Drude's, unscreened. All electrons are taken to have one mean free path λ, which isn't calculated. Correlations that make electrons heavier are left out.", "These are the figures of the magnetic order that is given, and can change much with that order.", "The remaining notes are on the crystal's structure and ground state.", "Nearly all the compounds of Fr from which the hull is built are copies of like elements' compounds, so a missing competing phase is likelier than usual.", "Without a U, r²SCAN can turn an insulating oxide or halide with moments into a metal.", "r²SCAN can give a metal moments that are too large, or that the real one lacks, and can choose the wrong order."], "caution": "Some of these results are doubtful; see the notes after them.", "structure": {"cell": {"a": 7.621, "c": 18.004}, "sites": [["Fr", "6c", 0, 0, 0.3919], ["Ba", "3a", 0, 0, 0], ["Zn", "9d", 0.5, 0, 0.5], ["F", "18h", 0.1233, 0.8767, 0.1512], ["F", "18h", 0.1513, 0.8487, 0.7293]], "relaxed_in": "r²SCAN", "starting_structure": "a guess, made by putting other elements into another crystal's structure, with its cell estimated from like compounds, by learned potentials and a fit to DFT's volumes"}, "values": {"plasma_frequency_eV": 1.16, "rms_fermi_velocity_1e5_m_per_s": 1.89, "resistivity_times_mean_free_path_1e-16_ohm_m2": 72.6, "lowest_plasma_frequency_eV": 0.18, "highest_plasma_frequency_eV": 1.41, "resistivity_times_mean_free_path_along_best_axis_1e-16_ohm_m2": 48.9, "resistivity_times_mean_free_path_along_worst_axis_1e-16_ohm_m2": null, "spin_polarisation_of_current_percent": -100}, "ground_state": {"method": "r²SCAN", "program": "dft", "energy_above_hull_meV_per_atom": 0, "magnetic_order": "ferromagnetic", "kind_of_order_is_decided_in_this_method": false}, "notes_on_the_results": {"notes": ["The plasma frequency is 1.41 eV in the ab plane and 0.18 along c, with a root mean square of 1.16.", "The resistivity times λ is 48.9 × 10⁻¹⁶ Ω m² in the ab plane and 2400 along c, with a harmonic mean of 72.6. A product of over 999 isn't given as a value, since it is only rough, and the k-mesh's noise can make it far too low.", "The mean plasma frequency is 0.00 eV for the majority spin and 1.16 eV for the minority spin, which add in squares. In these sums the two spins have 0.00 and 0.24 states per eV and atom. With one relaxation time, the current's spin polarisation is 100%, in favour of the minority spin.", "A plasma frequency under 0.2 eV may be mostly the k-mesh's noise.", "The remaining notes are on the crystal's structure and ground state.", "The magnetic order is undecided, since the lowest states are too close to rank with confidence.", "The ground state's Fermi level lies about 0.3 eV below a gap of about 5.9 eV, with 2 holes between them for every 18 atoms."]}, "run_times": {"this_property": ["r²SCAN single point with band energies, 13 runs (18 atoms, 400 k-points, spin-polarised): from 77 s (bands at 198 k-points) to 3.7 min (bands at 320 k-points) on 16 vCPUs (Intel Xeon), summing to 32 min.", "BoltzTraP2, band interpolation and Boltzmann transport, 5 runs (18 atoms, 7 bands): from 3 s (44 irreducible k-points) to 13 s (1,469 irreducible k-points) on 4 vCPUs (Intel Xeon), summing to 28 s.", "Together these used 8.7 vCPU-hours."]}}